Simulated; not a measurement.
{"material": "R-3m PdCoO₂(01-15) on Fm-3m CaTe(100)", "family": "metals on semiconductors and insulators", "design": {"substrate": "CaTe", "film": "PdCoO2", "fit": 1}, "method": "One abrupt interface between two stoichiometric slabs in vacuum, at 0 K, with the film strained to the substrate. Indices are on the axes of each space group's standard setting. Each crystal was relaxed beforehand in r²SCAN+rVV10 in VASP. The learned potential PET-MAD ranked its faces and endings, and with D3 chose the arrangement, and but for magnetic metals and some other magnets set the film's thinning and inner displacements and each slab's far face, which DFT holds as they are. r²SCAN+rVV10 in our DFT code (PAW, 480 eV, dipole correction) relaxed up to 6 Å on each side of the interface, and the same atoms of each slab alone, for up to three pairs of endings. The values are those of the pair with the highest work of separation less the cost of its two cuts, which is the potential's less what the bare slabs gain in DFT. Band edges are those of the unstrained bulk crystals in HSE06, plus any spin–orbit shift from r²SCAN in VASP, lined up by the atoms' potentials in each slab's middle, and followed to the interface along any field there.", "check_against_measurements": {"summary": "The barriers were compared with published measurements on 249 pairs, whatever face was measured and with a pair's two barriers related by its measured gap, and were 0.45 eV off for electrons and 0.53 for holes (root mean square), with the largest misses on wide gaps. Their differences between two substrates under one metal beat predicting none, though for electrons only narrowly without the gaps of over 5 eV, but those between two metals on one substrate didn't: they were 0.44 eV off against 0.38, though 70% of those measured at 0.2 eV or more had the right sign. The works were compared with those of 62 pairs, mostly from liquid drops on ceramics or glass and then raised by 28% (the median by which the solid metals' calculated surface energies exceed their liquids' measured surface tensions), and were 0.76 J/m² too high on average, most of all on nitrides, SiC and diamond, and their differences were worse than predicting none (1.04 against 0.54 J/m²). The dipole is unchecked. Where two metals' barriers were calculated to differ by 0.65 eV or more, the measured difference was typically a third of that, so a ranking of metals is the calculation's, and may not hold in real contacts. The 25 electron barriers that were calculated at 0.6 eV or less, with 1.5 eV or more for holes, were 0.5 eV too low on average. About a fifth of the library was added after this comparison: most of its magnets, ordered alloys and semimetals, every crystal of over 24 atoms, and those with Pr, Nd or a noble gas. Eleven electron barriers with those metals, seven of them Cr's, were then 0.77 eV off, or 0.43 without Cr on BN, which was 2.2 eV too low. Three more were stopped unfinished.", "properties": {"electron barrier": {"bar": "missed, with an error in a change of substrate of 0.63 eV, against a bar of 0.40 and 1.31 for predicting no change", "least_change_taken_as_resolved": "0.65 eV"}, "hole barrier": {"bar": "missed, with an error in a change of substrate of 0.80 eV, against a bar of 0.40 and 1.71 for predicting no change", "least_change_taken_as_resolved": "0.8 eV"}}, "failed": {"a barrier's change between two metals on one substrate": "an error of 0.44 eV, against a bar of 0.40 and 0.38 for predicting no change", "work of separation": "an error in a change of 1.04 J/m², against a bar of 0.45 and 0.54 for predicting no change"}}, "known_limit": "Against measurements of liquid metals on crystals with a gap, this method's works of separation did worse than predicting no change. They are those of ideal, clean faces, and can be many times the measured ones, above all on diamond, SiC and nitrides. Our DFT code often warns that a k-mesh, which is shifted off Γ, lacks the crystal's symmetry. For 107 bulk crystals with that warning, the HSE06 gaps were within 0.1 eV of VASP's. Its effect on the slabs is untested.", "warnings": ["Nothing tests how far the two crystals would react in time, or whether this interface could be grown. Other faces, endings or oxygen contents can give very different values."], "caution": "Some of these results are doubtful; see the notes after them.", "substrate": {"formula": "CaTe", "space_group": "Fm-3m", "lattice_lengths_A": [6.36, 6.36, 6.36], "face": "(100)", "cells_in_the_ending": 1, "outer_planes_before_relaxing": "CaTe, CaTe at 3.2 Å", "on_the_relaxed_bare_face": "each element's outermost atom lies at a depth of 0.0 Å for Te and 0.2 Å for Ca", "hse06_gap_eV": 2.02, "r2scan_rvv10_gap_without_spin_orbit_coupling_eV": 1.9, "spin_orbit_coupling_included": true, "bare_ionisation_energy_eV": 4.66, "bare_electron_affinity_eV": 2.64}, "film": {"formula": "PdCoO2", "space_group": "R-3m", "lattice_lengths_A": [2.817, 2.817, 17.74], "face": "(01-15)", "cells_in_the_ending": 1, "outer_planes_before_relaxing": "Pd, CoO₂ at 1.0 Å, Pd at 2.0 Å, CoO₂ at 3.0 Å", "on_the_relaxed_bare_face": "each element's outermost atom lies at a depth of 0.0 Å for Pd, 0.7 Å for O and 0.9 Å for Co", "note": "The lattice lengths are the unstrained crystal's, and the bare levels the strained film's.", "bare_work_function_eV": 4.29}, "fit": "5 cells of PdCoO₂(01-15) on 5 of CaTe(100), with [5-501] along [01-3], in 101.1 Å² and 180 atoms; the film is strained by +1.0% and −0.9% in the plane and +0.2% along its normal", "values": {"electron_barrier_eV": 1.61, "hole_barrier_eV": 0.41, "work_of_separation_J_per_m2": 1.43, "shortest_distance_across_A": 2.28, "interface_dipole_eV": 0.04}, "standard_errors": {}, "definitions": {"electron_barrier_eV": "The substrate's conduction edge less the Fermi level.", "hole_barrier_eV": "The Fermi level less the substrate's valence edge.", "work_of_separation_J_per_m2": "The energy to part the interface into two relaxed slabs, with the film still strained.", "shortest_distance_across_A": "The shortest distance between an atom of the substrate and one of the film.", "interface_dipole_eV": "How far joining raises the film's levels against the substrate's, from where a common vacuum level puts them."}, "search": ["the learned potential PET-MAD, with D3's dispersion, relaxed 32 placings of 2 pairs of endings, and has a work of separation of 1.37 J/m² for this one", "CaTe ends, before relaxing and in one cell of its face, in CaTe, CaTe at 3.2 Å", "PdCoO₂ ends, before relaxing and in one cell of its face, in Pd, CoO₂ at 1.0 Å, Pd at 2.0 Å, CoO₂ at 3.0 Å"], "other_endings": ["in the same DFT with PdCoO₂ ending in CoO₂, Pd at 1.1 Å, CoO₂ at 2.1 Å, which ranks 0.50 J/m² behind: electron barrier 2.07 eV, hole barrier −0.05 eV, dipole +1.04 eV and work of separation 0.93 J/m², with a bare work function of 5.75 eV for PdCoO₂ and O–Ca nearest across (its joined cell's furthest atom, of Ca, moved 1.19 Å; less sure, for charge in r²SCAN's own bands and a negative barrier)"], "bonding": "shortest distance across 2.28 Å (O–Ca, the film's atom first); contacts within 1.17 times their covalent radii and 0.7 Å of both atoms' shortest: O–Ca 4.9 per nm² at 2.28–2.56 Å, Pd–Te 6.9 per nm² at 2.54–2.90 Å, Co–Ca 2.0 per nm² at 2.71–3.04 Å, Co–Te 1.0 per nm² at 2.82 Å, Pd–Ca 6.9 per nm² at 2.83–2.97 Å", "structure": {"cell_A": [[4.497, 8.994, 0.0], [-8.994, 4.497, 0.0], [0.0, 0.0, 43.2]], "symbols": "Ca Te Ca Te Ca Te Ca Te Ca Te Ca Te Ca Te Ca Te Ca Te Ca Te Ca Te Ca Te Ca Te Ca Te Ca Te Ca Te Ca Te Ca Te Ca Te Ca Te Ca Te Ca Te Ca Te Ca Te Ca Te Ca Te Ca Te Ca Te Ca Te Ca Te O Co O Pd O Co O Pd O Co O Pd O Co O Pd O Co O Pd O Co O Pd O Co O Pd O Co O Pd O Co O Pd O Co O Pd O Co O Pd O Co O Pd O Co O Pd O Co O Pd O Co O Pd O Co O Pd O Co O Pd O Co O Pd O Co O Pd O Co O Pd O Co O Pd O Co O Pd O Co O Pd O Co O Pd O Co O Pd O Co O Pd O Co O Pd O Co O Pd O Co O Pd O Co O Pd", "substrate_atoms": 60, "positions_from_the_learned_potential_A": [[-2.24, 6.74, 7.13], [-4.49, 4.5, 6.96], [-4.49, 4.5, 10.17], [-2.25, 6.75, 10.22], [-2.25, 6.75, 13.37], [-4.5, 4.5, 13.37], [-4.5, 4.5, 16.55], [-2.25, 6.75, 16.55], [-2.27, 6.82, 19.82], [-4.46, 4.52, 19.82], [-4.28, 4.48, 23.55], [-2.03, 6.71, 23.21], [-2.24, 11.24, 7.13], [-4.49, 8.99, 6.96], [-4.49, 9.0, 10.17], [-2.25, 11.24, 10.22], [-2.25, 11.24, 13.37], [-4.5, 8.99, 13.37], [-4.5, 8.99, 16.55], [-2.25, 11.24, 16.55], [-2.18, 11.19, 19.68], [-4.52, 9.02, 19.79], [-5.18, 8.99, 23.88], [-2.28, 11.28, 22.79], [-6.74, 6.74, 7.13], [-8.99, 4.5, 6.96], [-8.99, 4.5, 10.17], [-6.74, 6.75, 10.22], [-6.75, 6.75, 13.37], [0.0, 0.0, 13.37], [0.0, 0.0, 16.55], [-6.75, 6.75, 16.55], [-6.68, 6.73, 19.66], [-4.48, 13.47, 19.71], [4.45, 8.97, 22.8], [-6.61, 6.61, 22.81], [2.25, 6.74, 7.13], [0.0, 4.5, 6.96], [0.01, 4.5, 10.17], [2.25, 6.75, 10.22], [2.25, 6.75, 13.37], [0.0, 4.5, 13.37], [0.0, 4.5, 16.55], [2.25, 6.75, 16.55], [2.2, 6.74, 19.74], [-0.02, 4.48, 19.6], [0.08, 4.41, 22.58], [2.03, 6.82, 22.95], [-2.24, 2.25, 7.13], [0.0, 8.99, 6.96], [0.01, 9.0, 10.17], [-2.25, 2.25, 10.22], [-2.25, 2.25, 13.37], [0.0, 8.99, 13.37], [0.0, 8.99, 16.55], [-2.25, 2.25, 16.55], [-2.31, 2.21, 19.72], [-0.0, 8.97, 19.73], [0.84, 9.31, 24.52], [-2.08, 2.32, 22.84], [-2.42, 8.2, 36.24], [-3.07, 6.48, 36.02], [2.51, 8.34, 35.98], [-0.94, 8.69, 35.06], [-3.29, 6.41, 34.21], [2.29, 8.27, 34.12], [0.67, 9.23, 33.99], [-1.73, 6.93, 33.08], [2.17, 8.22, 32.22], [0.55, 9.18, 32.09], [-0.18, 7.44, 31.95], [-3.48, 7.84, 31.08], [0.42, 9.13, 30.21], [-0.31, 7.39, 30.07], [-1.92, 8.35, 29.95], [1.98, 9.65, 29.09], [-0.43, 7.34, 28.18], [-2.05, 8.3, 28.06], [-2.79, 6.57, 27.85], [1.14, 7.87, 27.07], [-2.15, 8.25, 26.16], [-2.9, 6.52, 25.95], [-4.48, 7.55, 25.77], [-2.1, 9.14, 24.19], [-3.32, 10.9, 36.24], [-3.97, 9.18, 36.02], [-2.89, 2.05, 35.98], [-1.84, 11.39, 35.06], [-4.19, 9.11, 34.21], [-3.1, 1.97, 34.12], [-4.73, 2.93, 33.99], [-2.63, 9.62, 33.08], [-3.23, 1.93, 32.22], [-4.85, 2.89, 32.09], [-1.08, 10.14, 31.95], [-4.38, 10.54, 31.08], [-4.97, 2.85, 30.21], [-1.2, 10.09, 30.09], [-2.81, 11.07, 29.98], [-3.42, 3.38, 29.08], [-1.34, 10.05, 28.22], [-2.96, 11.02, 28.12], [-3.67, 9.27, 28.02], [0.24, 10.58, 27.15], [-3.14, 10.97, 26.28], [-3.75, 9.21, 26.17], [-5.36, 10.14, 25.84], [-1.39, 11.55, 25.18], [-8.71, 4.6, 36.24], [-4.87, 11.88, 36.02], [-3.79, 4.74, 35.98], [-7.24, 5.09, 35.06], [-5.09, 11.8, 34.21], [-4.0, 4.67, 34.12], [-5.63, 5.63, 33.99], [-3.53, 12.32, 33.08], [-4.13, 4.63, 32.22], [-5.75, 5.59, 32.09], [-6.47, 3.85, 31.95], [3.72, 8.74, 31.08], [-5.86, 5.56, 30.2], [-6.59, 3.82, 30.08], [-8.21, 4.77, 29.95], [-4.33, 6.07, 29.03], [-6.71, 3.77, 28.19], [-8.34, 4.72, 28.06], [-4.58, 11.98, 27.97], [-5.14, 4.32, 27.02], [-8.53, 4.62, 26.19], [-4.79, 11.88, 26.13], [2.63, 8.43, 25.83], [-6.99, 5.13, 24.89], [-0.62, 2.8, 36.24], [-1.27, 1.09, 36.02], [-4.69, 7.44, 35.98], [0.86, 3.29, 35.06], [-1.49, 1.01, 34.21], [-4.9, 7.37, 34.12], [-6.53, 8.33, 33.99], [0.07, 1.53, 33.08], [-5.03, 7.32, 32.22], [-6.65, 8.28, 32.09], [-7.37, 6.54, 31.95], [-1.68, 2.45, 31.08], [-6.78, 8.25, 30.21], [-7.49, 6.51, 30.07], [-0.12, 2.96, 29.94], [-5.24, 8.75, 29.08], [-7.6, 6.47, 28.16], [-0.25, 2.93, 28.06], [-0.96, 1.18, 27.96], [-6.02, 7.0, 26.97], [-0.42, 2.88, 26.19], [-1.15, 1.13, 26.12], [-2.77, 2.05, 25.93], [1.16, 3.2, 24.9], [-1.52, 5.5, 36.24], [-2.17, 3.78, 36.02], [-5.59, 10.14, 35.98], [-0.04, 5.99, 35.06], [-2.39, 3.71, 34.21], [-5.8, 10.07, 34.12], [1.56, 6.53, 33.99], [-0.83, 4.23, 33.08], [-5.93, 10.02, 32.22], [1.45, 6.49, 32.09], [0.72, 4.75, 31.95], [-2.58, 5.14, 31.08], [1.32, 6.44, 30.21], [0.59, 4.7, 30.06], [-1.04, 5.66, 29.92], [2.87, 6.95, 29.08], [0.47, 4.67, 28.16], [-1.16, 5.61, 28.02], [-1.88, 3.88, 27.91], [2.03, 5.16, 26.95], [-1.28, 5.53, 26.14], [-2.06, 3.79, 26.07], [-3.64, 4.77, 25.75], [0.28, 6.09, 24.89]], "relaxed_positions_A": [[-2.24, 6.74, 7.13], [-4.49, 4.5, 6.96], [-4.49, 4.5, 10.17], [-2.25, 6.75, 10.22], [-2.25, 6.75, 13.37], [-4.5, 4.5, 13.37], [-4.5, 4.5, 16.55], [-2.25, 6.75, 16.55], [-2.28, 6.82, 19.77], [-4.47, 4.52, 19.85], [-4.26, 4.44, 23.61], [-2.04, 6.69, 23.28], [-2.24, 11.24, 7.13], [-4.49, 8.99, 6.96], [-4.49, 9.0, 10.17], [-2.25, 11.24, 10.22], [-2.25, 11.24, 13.37], [-4.5, 8.99, 13.37], [-4.5, 8.99, 16.55], [-2.25, 11.24, 16.55], [-2.18, 11.21, 19.64], [-4.52, 9.03, 19.86], [-5.07, 9.05, 23.8], [-2.32, 11.19, 22.76], [-6.74, 6.74, 7.13], [-8.99, 4.5, 6.96], [-8.99, 4.5, 10.17], [-6.74, 6.75, 10.22], [-6.75, 6.75, 13.37], [0.0, 0.0, 13.37], [0.0, 0.0, 16.55], [-6.75, 6.75, 16.55], [-6.69, 6.73, 19.65], [-4.49, 13.47, 19.72], [4.47, 8.97, 22.8], [-6.55, 6.62, 22.84], [2.25, 6.74, 7.13], [0.0, 4.5, 6.96], [0.01, 4.5, 10.17], [2.25, 6.75, 10.22], [2.25, 6.75, 13.37], [0.0, 4.5, 13.37], [0.0, 4.5, 16.55], [2.25, 6.75, 16.55], [2.2, 6.76, 19.72], [-0.02, 4.48, 19.61], [0.1, 4.42, 22.59], [2.03, 6.84, 23.01], [-2.24, 2.25, 7.13], [0.0, 8.99, 6.96], [0.01, 9.0, 10.17], [-2.25, 2.25, 10.22], [-2.25, 2.25, 13.37], [0.0, 8.99, 13.37], [0.0, 8.99, 16.55], [-2.25, 2.25, 16.55], [-2.32, 2.21, 19.71], [-0.01, 8.98, 19.71], [0.88, 9.37, 24.55], [-2.03, 2.33, 22.86], [-2.44, 8.19, 36.24], [-3.09, 6.47, 36.02], [2.49, 8.33, 35.98], [-0.96, 8.68, 35.07], [-3.31, 6.4, 34.21], [2.27, 8.26, 34.13], [0.65, 9.22, 33.99], [-1.75, 6.92, 33.08], [2.15, 8.21, 32.22], [0.53, 9.17, 32.1], [-0.2, 7.43, 31.96], [-3.5, 7.83, 31.09], [0.41, 9.13, 30.21], [-0.32, 7.39, 30.08], [-1.94, 8.34, 29.96], [1.96, 9.64, 29.08], [-0.44, 7.34, 28.19], [-2.06, 8.3, 28.08], [-2.8, 6.56, 27.88], [1.14, 7.87, 27.08], [-2.14, 8.26, 26.18], [-2.88, 6.52, 25.96], [-4.48, 7.54, 25.79], [-2.04, 9.14, 24.22], [-3.34, 10.89, 36.24], [-3.99, 9.17, 36.02], [-2.91, 2.04, 35.98], [-1.86, 11.38, 35.07], [-4.21, 9.1, 34.21], [-3.12, 1.96, 34.13], [-4.75, 2.92, 33.99], [-2.65, 9.61, 33.08], [-3.25, 1.92, 32.22], [-4.87, 2.88, 32.1], [-1.1, 10.13, 31.96], [-4.4, 10.53, 31.09], [-4.98, 2.84, 30.21], [-1.22, 10.09, 30.09], [-2.83, 11.06, 29.99], [-3.43, 3.38, 29.08], [-1.36, 10.05, 28.22], [-2.98, 11.01, 28.12], [-3.69, 9.26, 28.01], [0.23, 10.58, 27.15], [-3.14, 10.98, 26.29], [-3.76, 9.21, 26.18], [-5.37, 10.14, 25.84], [-1.4, 11.6, 25.11], [-8.73, 4.59, 36.24], [-4.89, 11.87, 36.02], [-3.81, 4.73, 35.98], [-7.26, 5.08, 35.07], [-5.1, 11.79, 34.21], [-4.02, 4.66, 34.13], [-5.65, 5.62, 33.99], [-3.55, 12.31, 33.08], [-4.15, 4.62, 32.22], [-5.77, 5.58, 32.1], [-6.49, 3.84, 31.96], [3.7, 8.73, 31.09], [-5.88, 5.55, 30.2], [-6.6, 3.8, 30.08], [-8.23, 4.76, 29.96], [-4.34, 6.06, 29.04], [-6.71, 3.76, 28.19], [-8.34, 4.71, 28.08], [-4.6, 11.98, 27.98], [-5.14, 4.3, 27.02], [-8.51, 4.62, 26.21], [-4.78, 11.88, 26.14], [2.64, 8.43, 25.88], [-7.03, 5.16, 24.89], [-0.64, 2.79, 36.24], [-1.29, 1.08, 36.02], [-4.71, 7.43, 35.98], [0.84, 3.28, 35.07], [-1.51, 1.0, 34.21], [-4.92, 7.36, 34.13], [-6.55, 8.32, 33.99], [0.05, 1.52, 33.08], [-5.05, 7.31, 32.22], [-6.67, 8.27, 32.1], [-7.39, 6.53, 31.96], [-1.7, 2.44, 31.09], [-6.8, 8.24, 30.21], [-7.5, 6.5, 30.07], [-0.14, 2.95, 29.95], [-5.26, 8.74, 29.08], [-7.6, 6.46, 28.17], [-0.25, 2.92, 28.07], [-0.97, 1.17, 27.97], [-6.0, 6.99, 27.0], [-0.39, 2.87, 26.2], [-1.13, 1.13, 26.13], [-2.74, 2.05, 25.97], [1.21, 3.24, 24.92], [-1.54, 5.49, 36.24], [-2.19, 3.77, 36.02], [-5.61, 10.13, 35.98], [-0.06, 5.98, 35.07], [-2.41, 3.7, 34.21], [-5.82, 10.06, 34.13], [1.55, 6.52, 33.99], [-0.85, 4.22, 33.08], [-5.95, 10.01, 32.22], [1.43, 6.48, 32.1], [0.7, 4.74, 31.96], [-2.6, 5.13, 31.09], [1.3, 6.43, 30.21], [0.58, 4.7, 30.07], [-1.05, 5.65, 29.94], [2.85, 6.94, 29.09], [0.47, 4.66, 28.16], [-1.16, 5.6, 28.04], [-1.89, 3.87, 27.92], [2.03, 5.17, 26.96], [-1.27, 5.53, 26.17], [-2.03, 3.79, 26.07], [-3.61, 4.76, 25.78], [0.27, 6.11, 24.93]], "largest_force_eV_per_A": 0.031}, "notes_on_the_results": {"warnings": ["The joined cell has rearranged, moving an atom of Ca in CaTe by 1.9 Å and an atom of Pd in PdCoO₂ by 1.7 Å, and another search could end elsewhere."]}, "run_times": ["structure search with the learned potential PET-MAD and D3 (180 atoms): 436 s on 16 vCPUs (AMD EPYC).", "r²SCAN+rVV10 potentials and edges of a bulk crystal in our DFT code (2 atoms): 4 s on 16 vCPUs (AMD EPYC).", "HSE06 band edges of a bulk crystal in our DFT code (2 atoms): 4 s on 16 vCPUs (AMD EPYC).", "r²SCAN+rVV10 relaxation of a slab in our DFT code, 5 runs (60 to 180 atoms): 41 to 616 s each on 16 vCPUs (AMD EPYC, Intel Xeon).", "r²SCAN+rVV10 single point of a slab in our DFT code, 2 runs (180 atoms): 352 to 511 s each on 60 vCPUs (Intel Xeon).", "r²SCAN+rVV10 single point of a slab in our DFT code, 3 runs (60 to 120 atoms): 156 to 350 s each on 16 vCPUs (Intel Xeon)."]}